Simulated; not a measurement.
{"property": "binding of a point defect to a dislocation", "host": "Zr", "host_structure": "hcp", "dislocation": "prismatic ⟨a⟩ edge dislocation", "burgers_vector": "1/3⟨11-20⟩, 3.18 Å long", "line": "[0001]", "glide_plane": "{1-100}", "defect": "Ti in place of Zr", "series": ["Substitutes for Zr, and its vacancy, at the prismatic ⟨a⟩ edge dislocation in Zr, by defect", "Ti in place of Zr at the dislocations of Zr, by dislocation", "Substitutional Ti at the prismatic ⟨a⟩ edge dislocation in hcp elements, by host"], "definition": "The defect's energy in the perfect crystal less that at its best place found at the core, each over the same cell without it, so that a positive value means attraction. The defect is defined by the atoms added and removed, and may take any shape.", "cell": "A periodic cell of 648 atoms, 10.2 Å long along the line, has two straight dislocations of opposite sign. Each lies 25 Å from the nearest other, and the cell was strained to cancel its mean normal stresses across the line, which leaves shear stresses of up to 0.1 GPa. Like dislocations repeat every 43 Å on a glide plane, which makes a split or spread core narrower than a lone one. One dislocation takes the defect.", "method": "Plane-wave PAW DFT in our DFT code, at 0 K, with no vibrations or spin–orbit coupling. Every run has a cutoff of 330 eV (the middle of its fade, and below the program's default for many elements) and Gaussian smearing of 0.25 eV. PBEsol relaxed the structures, at its own lattice. The values in r²SCAN and RPBE are single points on those, scaled to each one's own volume. Each supercell's energy follows our DFT code's search for lower electronic states, magnetic ones included. The reference is a perfect supercell of 256 atoms with the same length along the line. Forces are under 0.02 eV/Å, with the atoms over 13 Å across the line from the defect held, on a 1×1×2 k-mesh that is shifted by a quarter step. Half-shifted meshes of 2×2×6 and 3×3×6 in the two cells, run from the same moments with no new search, change PBEsol's binding by +0.00 eV, which is added to each method's value. They also decide between places within 0.08 eV.", "search": "At the core the learned potential PET-MAD made 47 relaxations, from unlike sites and from random leaps. DFT relaxed 4 structures: the lowest of those and some sites picked for their strain or bonding. The perfect crystal was searched likewise, with 1 in DFT.", "known_errors": "This kind of calculation narrowly missed its check against measurements. r²SCAN gave 9 of 13 bindings within a factor of 1.5 (median error 18%), while H in Al, N in Fe, O in Ta and Ag in Al were 36 to 70% too weak. Differences between like cases had 13 of 16 signs right, but a median error of 53%, where 50% was allowed. That covers only the hosts Al, Fe, Ni, Cu, Ag, Ta and W. In a test with embedded-atom potentials, this cell bound a vacancy 27% more strongly in Mg and 57% more strongly in Zr than a cell over twice as wide. In 5 DFT repeats, a line at least half as long again changed the binding by 0.015 eV (3%) on average. In 11 random cases, a search twice as wide and from another seed changed none by over 0.03 eV (3%). On nine bindings in Al, Cu, Mo and W, eight of them in smaller cells, r²SCAN in VASP differed by 0.012 eV (2%) on average, and by at most 0.035 eV (9%). On 27 in Al, Nb and Ta it differed by 0.029 eV (4%) on average, and most for Fe, whose moments differed too: by 0.12 eV (14%) in Ta, and by 0.23 eV in Nb, where our DFT code found no binding. In 58 tests of r²SCAN, PBEsol and RPBE on small cells, these settings gave forces within 0.5% of those at 600 eV with the default cores.", "binding_energy_eV": {"PBEsol": 0.17, "r²SCAN": 0.25, "RPBE": 0.21}, "agreement": "All find attraction. They span 0.08 eV, or 38% of their mean size.", "by_place": {"about": "PBEsol's binding at each unlike place that it relaxed, on the relaxations' mesh, plus the finer meshes' change of the best place's binding. So the other rows can be 0.1 eV off.", "columns": ["x from the core's middle (Å)", "y", "the clean site's volume (% over the crystal's)", "nearest atoms", "binding (eV)"], "rows": [[1.0, -1.6, -4.2, "11 Zr at 2.87–3.23 Å", 0.17], [-2.0, -1.5, -4.0, "11 Zr at 2.87–3.21 Å", 0.16], [19.2, 2.9, 0.0, "12 Zr at 3.09–3.19 Å", 0.0, "between the dislocations"], [1.1, 1.5, 9.0, "13 Zr at 2.93–3.46 Å", -0.29]]}, "structures_in_PBEsol": {"about": "Of the main states. Atoms are given in Å from the guest, with z along the line, and at the core y normal to {1-100}. The crystal's nearest neighbours are 3.17 Å apart. A Löwdin charge depends on its basis, and suits only a comparison of the two places.", "clean_core": {"atoms_unlike_the_crystal's_by_common_neighbour_analysis_in_5.12_ang_of_line": {"other": 16}}, "at_the_core": {"ang_from_the_core's_middle": 1.8, "side": "the extra half-plane's (compressed)", "clean_site's_Voronoi_volume_percent_over_the_crystal's": -4.2, "nearest_atoms": "11 Zr at 2.87–3.23 Å", "ang_off_its_site": 0.04, "host_atoms_that_moved_over_0.3_bonds": 0, "Lowdin_charge_e": 0.35, "moment_added_to_the_cell_muB": 0.0, "atoms": ["Ti 0.00 0.00 0.00", "Zr -2.86 0.05 0.01", "Zr 2.87 0.11 0.01", "Zr 0.03 -1.49 -2.51", "Zr 0.03 -1.48 2.52", "Zr 0.12 2.96 0.01", "Zr -1.46 -2.72 0.01", "Zr 1.54 -2.69 0.01", "Zr -1.46 1.34 -2.50", "Zr 1.46 1.34 -2.50", "Zr -1.46 1.34 2.53", "Zr 1.47 1.34 2.54", "Zr -2.97 -1.53 -2.55", "Zr -2.97 -1.53 2.57", "Zr 3.02 -1.53 -2.55", "Zr 3.02 -1.53 2.57", "Zr -3.19 3.05 0.01", "Zr 3.46 3.10 0.01"]}, "in_the_perfect_crystal": {"nearest_atoms": "12 Zr at 3.10–3.14 Å", "ang_off_its_site": 0.0, "host_atoms_that_moved_over_0.3_bonds": 0, "Lowdin_charge_e": 0.42, "moment_added_to_the_cell_muB": 0.0, "atoms": ["Ti 0.00 0.00 0.00", "Zr 0.00 1.80 -2.53", "Zr 1.56 -0.90 -2.53", "Zr 1.56 -0.90 2.53", "Zr 0.00 1.80 2.53", "Zr -1.56 -0.90 -2.53", "Zr -1.56 -0.90 2.53", "Zr 1.56 -2.72 0.00", "Zr -1.58 2.71 0.00", "Zr -3.14 0.01 0.00", "Zr -1.56 -2.72 0.00", "Zr 3.14 0.01 0.00", "Zr 1.58 2.71 0.00", "Zr 3.19 1.84 -2.57", "Zr 3.19 1.84 2.57", "Zr 0.00 -3.68 -2.57", "Zr -3.19 1.84 -2.57", "Zr 0.00 -3.68 2.57", "Zr -3.19 1.84 2.57"]}}, "run_times": ["PBEsol relaxation of the host alone in the dipole's cell, with a search for lower electronic states, in our DFT code (648 atoms): 279 s on one H100.", "a search of a defect's sites and shapes, with the learned potential PET-MAD, 2 runs (256 to 648 atoms): 51 to 76 s each on 16 vCPUs (Intel Xeon).", "PBEsol relaxation of the defect in the dipole's cell, with a search for lower electronic states, in our DFT code, 4 runs (648 atoms): 228 to 248 s each on one H100.", "PBEsol single point of the host alone in the dipole's cell, on a finer mesh, in our DFT code (648 atoms): 116 s on one H100.", "PBEsol single point of the defect in the dipole's cell, on a finer mesh, in our DFT code, 2 runs (648 atoms): 127 to 128 s each on one H100.", "r²SCAN single point of the defect in the dipole's cell, with a search for lower electronic states, in our DFT code (648 atoms): 501 s on one H100.", "r²SCAN single point of the host alone in the dipole's cell, with a search for lower electronic states, in our DFT code (648 atoms): 447 s on one H100.", "RPBE single point of the defect in the dipole's cell, with a search for lower electronic states, in our DFT code (648 atoms): 252 s on one H100.", "RPBE single point of the host alone in the dipole's cell, with a search for lower electronic states, in our DFT code (648 atoms): 210 s on one H100.", "PBEsol relaxation of the host alone in the perfect supercell, with a search for lower electronic states, in our DFT code (256 atoms): 39 s on one H100.", "PBEsol relaxation of the defect in the perfect supercell, with a search for lower electronic states, in our DFT code (256 atoms): 43 s on one H100.", "PBEsol single point of the host alone in the perfect supercell, on a finer mesh, in our DFT code (256 atoms): 26 s on one H100.", "PBEsol single point of the defect in the perfect supercell, on a finer mesh, in our DFT code (256 atoms): 29 s on one H100.", "r²SCAN single point of the defect in the perfect supercell, with a search for lower electronic states, in our DFT code (256 atoms): 91 s on one H100.", "r²SCAN single point of the host alone in the perfect supercell, with a search for lower electronic states, in our DFT code (256 atoms): 64 s on one H100.", "RPBE single point of the defect in the perfect supercell, with a search for lower electronic states, in our DFT code (256 atoms): 43 s on one H100.", "RPBE single point of the host alone in the perfect supercell, with a search for lower electronic states, in our DFT code (256 atoms): 40 s on one H100."]}